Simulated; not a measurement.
{"property": "local vibrational modes of a defect", "host": "rhombohedral LaAlO₃", "formula": "LaAlO3", "defect": "N on a site of O paired with a vacancy of La", "symbol": "N_O–v_La", "charge": "+1", "space_group_of_the_host": "R-3c", "series": ["Local modes of N on a site of O paired with another defect, in rhombohedral LaAlO₃", "Local modes of N_O–v_La in rhombohedral LaAlO₃, by charge", "Local modes of N_O–v_La(+1) across hosts"], "method": "Every value is calculated by DFT, and not measured, in the plane-wave PAW program VASP 6.6.1, and is in the meta-GGA r²SCAN unless it's under another method's name. The cell has 80 sites, on the lattice of r²SCAN in our DFT code, with one mean-value k-point, a cutoff of 500 eV and the PAW files Al, La_GW, N_GW_new and O_GW_new. Its charge has a uniform background, and its forces no correction for that. Each run began with a rough one in PBEsol, from neutral atoms, whose mismatch in charge can set off a BRMIX warning there. The form and spin that it starts from were the lowest at this charge in HSE06, in a search of many sites, shapes and spins in our DFT code, on an earlier build, in which this charge is stable for some Fermi levels. That leaves out states whose carrier spreads into the host's bands. Such a search misses a lower form in about 4% of cases. r²SCAN relaxed that start, and moved the light atom (N#1) by ±0.02 Å along three axes. The other force constants began as the perfect supercell's in r²SCAN, with guessed springs for new bonds. Those that a local mode needs were then calculated, by further moves along it, until at least 95% of it lay along calculated moves. That analysis is by our own code. To compare methods, the screened hybrid HSE06 and the GGAs PBEsol and RPBE were each set to relax the defect in that cell, and to move it there along the highest of those modes, up to three (only the highest of a degenerate set), allowing for a small change in their shape. All keep that one lattice. Each method's own would change its values. There is no dispersion term, spin–orbit coupling, temperature or zero-point expansion of the lattice.", "lab_check": "For modes of heavier atoms, r²SCAN passed a check against 45 measured lines in semiconductors, with none in an oxide. It found no mode for one. Its harmonic values of the rest were 2.0% off on average and 9% at worst, and its changes between defects in one host were 8% off, with the right sign in 269 of the 270 that were over 3%. HSE06 was about 2% off, and PBEsol and RPBE 3 to 4% too low. Over both H and heavier atoms, 45 isotope shifts were 4.6% off. Most of the measured lines were read in abstracts, reviews and tables, and no mode in a gap of the host's bands was among them.", "known_error": "In 95 defects in oxides, nitrides and other crystals with wide gaps, a cell of about twice this size changed local modes by 0.5% on average and 2.6% at most, but for one that relaxed otherwise. A 2×2×2 k-mesh changed those of about 120 defects by 0.2% on average and 3% at most. Harder PAW files at 950 eV changed 115 defects' modes by 0.5% on average and 7% at most. Moving every atom changed three defects' by at most 0.2%. A mode near a band's edge can count as local in one cell and not in another, and one can be missed if it's weakly localised, above all in a gap, or if it lies mostly on a displaced neighbour. Under 1,000 cm⁻¹ HSE06's values, which come from its forces, are now and then rough. ", "definitions": "A local mode here lies outside the perfect crystal's phonon bands (over 1% above their top, or in a gap and 2.5% clear of them), and has at least 30% of its kinetic energy on the light atoms and their neighbours. The defect's other atoms may have modes of their own, which are given apart, and only where they were calculated and lie over 2% above the bands. The point group is that of the atoms within about 3 Å of the defect, to 0.05 Å. Modes that it makes degenerate are given as one, at their mean, since the cell's shape and its k-points can split them, and can lower the point group too. Wavenumbers are harmonic unless they're called anharmonic, and are for each element's commonest isotope. Whether a mode shows in infrared absorption or Raman scattering isn't calculated. A light atom's force constants and own wavenumbers are with every other atom held, along its three principal axes, and aren't lines of a spectrum. Its quartiles are those of the wavenumbers among which its kinetic energy along that axis is shared once all atoms move. Inside the host's bands these are rough, since they rest mostly on the perfect crystal's force constants, and are no sharp lines. A small v is a vacancy.", "structure_in_r²SCAN": {"shape": "One N lies between the sites, with 2 O at 1.37 to 1.40 Å and 1 La at 2.70 Å. A 12-fold site of La is empty, 1.41 Å from the N. A 6-fold site of O is empty, 2.05 Å from the N. The two empty sites are 2.68 Å apart.", "point_group": "C1", "atoms_Å": {"N#1": "0.000 0.000 0.000", "O#2": "0.663 -0.950 0.736", "O#3": "0.912 0.341 -1.007", "La#4": "-0.420 -2.347 -1.273"}, "largest_force_left_eV/Å": 0.006}, "electrons_in_r²SCAN": {"net_spin_μB": 1, "moments_in_the_atoms'_spheres_μB": {"N#1": 0.51, "O#2": 0.13, "O#3": 0.12}, "least_gap_within_one_spin_at_the_k_point_eV": 2.49, "energies_of_other_net_spins_above_it_unrelaxed_eV": {"3 μB": 4.32}}, "top_of_the_host's_phonon_bands_in_r²SCAN": "767 cm⁻¹, from the force constants of a perfect cell of 160 sites. Those lack the long-range field of the longest longitudinal optical waves, which may lie higher, or in a gap. Without that field a gap among the optical bands can also close, and a mode in it then isn't listed.", "local_modes": [{"r²SCAN_wavenumber_cm⁻¹": 1045, "degeneracy": 1, "lies": "36% above the host's phonon bands", "shares_of_its_kinetic_energy": {"N#1": 0.6, "O#2": 0.26, "O#3": 0.14}, "moves_for_a_longest_of_1": {"N#1": "-0.92 0.40 -0.04", "O#2": "0.43 -0.37 0.24", "O#3": "0.39 0.02 -0.22"}, "changes_of_bonds_with_those_moves": {"N#1–O#2": 1.33, "N#1–O#3": 0.89, "N#1–La#4": 0.18}, "direction_of_N#1's_move": "88° from the c axis", "isotopes_in_r²SCAN": [{"change": "¹⁵N in place of ¹⁴N at N#1", "wavenumber_cm⁻¹": 1024, "shift_cm⁻¹": -20.8}], "by_method_cm⁻¹": {"r²SCAN": 1045, "HSE06": 1124, "PBEsol": 1041, "RPBE": 1012}, "methods'_range_as_%_of_their_mean": 10.6}, {"r²SCAN_wavenumber_cm⁻¹": 868, "degeneracy": 1, "lies": "13% above the host's phonon bands", "motion": "N#1 moves to and fro between O#2 and O#3, lengthening one distance as it shortens the other: an asymmetric stretch.", "shares_of_its_kinetic_energy": {"N#1": 0.49, "O#2": 0.18, "O#3": 0.15}, "moves_for_a_longest_of_1": {"N#1": "-0.34 -0.53 0.77", "O#2": "-0.08 0.37 -0.43", "O#3": "0.40 0.09 -0.31"}, "changes_of_bonds_with_those_moves": {"N#1–O#2": -1.14, "N#1–O#3": 1.42, "N#1–La#4": -0.15}, "direction_of_N#1's_move": "39° from the c axis", "isotopes_in_r²SCAN": [{"change": "¹⁵N in place of ¹⁴N at N#1", "wavenumber_cm⁻¹": 854, "shift_cm⁻¹": -13.6}], "by_method_cm⁻¹": {"r²SCAN": 868, "HSE06": 965, "PBEsol": 884, "RPBE": 846}, "methods'_range_as_%_of_their_mean": 13.3}], "modes_above_the_bands_on_the_defect's_other_atoms": [{"r²SCAN_wavenumber_cm⁻¹": 825, "atom_with_the_largest_share": "O (57%), 4.1 Å from the nearest light atom, with Al at 1.76 Å, Al at 1.89 Å, La at 2.59 Å, La at 2.68 Å and La at 2.82 Å"}, {"r²SCAN_wavenumber_cm⁻¹": 804, "atom_with_the_largest_share": "O (46%), 4.9 Å from the nearest light atom, with Al at 1.79 Å, Al at 1.87 Å, La at 2.49 Å and La at 2.59 Å"}, {"r²SCAN_wavenumber_cm⁻¹": 785, "atom_with_the_largest_share": "O (14%), 2.9 Å from the nearest light atom, with Al at 1.82 Å, Al at 1.90 Å, La at 2.58 Å, La at 2.61 Å and La at 2.81 Å"}], "light_atoms_in_r²SCAN": [{"atom": "N#1", "neighbours_Å": {"O#2": 1.372, "O#3": 1.401, "La#4": 2.703}, "principal_axes": [{"axis": "-0.93 0.37 -0.01", "force_constant_eV/Å²": 36.9, "own_wavenumber_cm⁻¹": 846, "quartiles_cm⁻¹": [350, 1040, 1040]}, {"axis": "-0.24 -0.60 0.77", "force_constant_eV/Å²": 23.1, "own_wavenumber_cm⁻¹": 670, "quartiles_cm⁻¹": [220, 830, 870]}, {"axis": "0.28 0.71 0.64", "force_constant_eV/Å²": 3.69, "own_wavenumber_cm⁻¹": 268, "quartiles_cm⁻¹": [230, 280, 290]}]}], "bonds_by_method_Å": {"mean from N#1 to O#2 and O#3": {"r²SCAN": 1.387, "HSE06": 1.364, "PBEsol": 1.38, "RPBE": 1.397}}, "host_crystal": {"primitive_cell_Å": ["-2.6844 1.5498 4.3704", "-2.6844 -1.5498 -4.3704", "0.0000 -3.0997 4.3704"], "supercell_matrices": {"80 sites": [[0, 0, 2], [2, 0, 0], [0, 2, 0]]}}, "run_times": ["r²SCAN relaxation, force constants and local modes, in VASP, in the small cell (79 atoms): 17,253 s on 16 vCPUs (AMD EPYC).", "HSE06 relaxation and displacements, in VASP, in the small cell (79 atoms): 9,655 s on 32 vCPUs (AMD EPYC).", "PBEsol relaxation and displacements, in VASP, in the small cell (79 atoms): 1,751 s on 16 vCPUs (Intel Xeon).", "RPBE relaxation and displacements, in VASP, in the small cell (79 atoms): 1,941 s on 16 vCPUs (AMD EPYC).", "r²SCAN single point at another spin, in VASP, in the small cell (79 atoms): 411 s on 16 vCPUs (Intel Xeon)."]}